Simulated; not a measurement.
{"formula": "Fr2NiH6", "space_group": "Fm-3m", "property": "effective masses", "method": {"name": "r²SCAN without spin–orbit coupling or phonons, as the bare bands' conductivity masses, averaged over each edge's carriers at 300 K", "program": "The DFT code and BoltzTraP2 26.3.1"}, "notes": ["The distance to the next band is the least at one k-point, among the states within 0.1 eV of the edge.", "Spin–orbit coupling on its heavy atoms can change the masses markedly.", "Spin–orbit coupling splits a degenerate valence top, and in our tests on nine cubic crystals made the holes' density-of-states mass 1.8 times lighter.", "Values are capped at 50 mₑ. A heavier mass is only rough, and the interpolation's noise can make it far too light.", "The remaining notes are on the crystal's structure and ground state.", "Nearly all the compounds of Fr from which the hull is built are copies of like elements' compounds, so a missing competing phase is likelier than usual.", "The gap in r²SCAN is typically 20 to 30% too narrow, by our tests.", "With spin–orbit coupling a gap in r²SCAN is usually too narrow, so it needn't be nearer the real one than the gap without."], "caution": "Some of these results are doubtful; see the notes after them.", "values": {"electron_mass_mₑ": 1.3, "electron_density_of_states_mass_mₑ": 3.1, "effective_density_of_conduction_states_at_300_K_per_cm3": 1.3e+20, "conduction_bottom_at": "X", "distance_to_the_next_conduction_band_eV": 1.13, "hole_mass_mₑ": "over 50", "hole_density_of_states_mass_mₑ": "over 50", "valence_top_at": "Γ", "distance_to_the_next_valence_band_eV": 0.0}, "structure": {"cell": {"a": 8.959}, "sites": [["Fr", "8c", 0.25, 0.25, 0.25], ["Ni", "4a", 0, 0, 0], ["H", "24e", 0.1674, 0, 0]], "relaxed_in": "r²SCAN", "starting_structure": "a guess, made by putting other elements into another crystal's structure, with its cell estimated from like compounds, by learned potentials and a fit to DFT's volumes"}, "ground_state": {"method": "r²SCAN", "program": "dft", "energy_above_hull_meV_per_atom": 0, "magnetic_order": "none"}, "notes_on_the_results": {"notes": ["Holes, whose edge lies at Γ: 72 mₑ in all directions. Their density-of-states mass, with all bands and valleys, is 81 mₑ. Three bands meet at the edge, to within 5 meV.", "HSE06 puts the valence top at X, so the holes' masses may differ from these.", "With spin–orbit coupling the valence top is at X, so the holes' masses may differ from these."], "on_the_method": {"known_error": "We have no test on bands as narrow as its holes', whose masses depend strongly on the functional, and whose real carriers often hop as small polarons."}}, "run_times": {"this_property": ["r²SCAN single point with band energies, 4 runs (9 atoms, 4×4×4 k-mesh): from 6 s (bands at 20 k-points) to 23 s (bands at 98 k-points) on 4 vCPUs (Intel Xeon), summing to 48 s.", "r²SCAN single point with band energies, 2 runs (9 atoms, 4×4×4 k-mesh, bands at 320 k-points): 11 to 14 s each on 16 vCPUs (Intel Xeon).", "BoltzTraP2, band interpolation and Boltzmann transport (9 atoms, 7 bands, 200 irreducible k-points): 6 s on 4 vCPUs (AMD EPYC).", "Together these used 10 vCPU-minutes."]}}